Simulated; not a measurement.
{"formula": "Cs3K2AuBi2", "space_group": "R-3m", "property": "band gap", "method": {"name": "HSE06, without phonons or spin–orbit coupling, but for the values that name the coupling", "program": "dft", "known_error": "In our tests on 56 compounds of Tl, Pb or Bi, HSE06 without spin–orbit coupling missed the measured gap by 0.5 eV on average, and was usually too wide."}, "notes": ["The change that spin–orbit coupling makes to the gap is from HSE06 made self-consistent with it.", "The gap with the coupling is the one to compare with measurement.", "In our tests on 16 gaps under 4 eV, HSE06 with the coupling was 0.2 eV narrower than measured on average, and it can be 1 eV narrower in an ionic crystal.", "Coordinates of k are in the reciprocal axes of the conventional cell."], "structure": {"cell": {"a": 6.249, "c": 29.63}, "sites": [["Cs", "3a", 0, 0, 0], ["Cs", "6c", 0, 0, 0.1391], ["K", "6c", 0, 0, 0.2846], ["Au", "3b", 0, 0, 0.5], ["Bi", "6c", 0, 0, 0.4072]], "relaxed_in": "r²SCAN+rVV10", "starting_structure": "a guess, made by putting other elements into another crystal's structure, and relaxing or resizing it with learned potentials"}, "values": {"band_gap_eV": 1.12, "gap_type": "indirect", "valence_top_at": "zone-boundary point k = (0, 0, 1.5)", "conduction_bottom_at": "Γ", "least_direct_gap_eV": 1.53, "least_direct_gap_at": "Γ", "band_gap_with_spin_orbit_eV": 0.63, "least_direct_gap_with_spin_orbit_eV": 1.14}, "ground_state": {"method": "r²SCAN+rVV10", "program": "dft", "energy_above_hull_meV_per_atom": 0, "band_gap_eV": 1.01, "band_gap_with_spin_orbit_eV": 0.58, "magnetic_order": "none"}, "run_times": {"this_property": ["HSE06 single point with band energies, 2 runs (8 atoms): 13 s (16 k-points, bands at 1 k-point) and 39 s (49 k-points, bands at 3 k-points) on 16 vCPUs (Intel Xeon).", "HSE06+SOC single point with band energies (8 atoms, 16 k-points, bands at 1 k-point): 53 s on 16 vCPUs (Intel Xeon).", "Together these used 28 vCPU-minutes."]}}